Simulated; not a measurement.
{"formula": "Hf5Mn7", "space_group": "P-3m1", "property": "altermagnetism and spin splitting", "method": {"name": "r²SCAN", "program": "dft", "known_error": "Its classing of a given order agreed with a second analysis for all 137 antiferromagnets in our tests, so it is as sure as the calculated order and structure."}, "notes": ["The values leave out spin–orbit coupling.", "The remaining notes are on the crystal's structure and ground state.", "A non-collinear magnetic order, of which none was calculated, may be lower.", "r²SCAN can give a metal moments that are too large, or that the real one lacks, and can choose the wrong order.", "r²SCAN's large moments on Mn made several metals' volumes over 5% too large in our tests."], "caution": "The crystal's structure or ground state is in some doubt; see the notes after the results.", "values": {"is_altermagnet": false, "largest_spin_moment_within_a_sphere_μB": 3.25}, "structure": {"cell": {"a": 5.219, "c": 8.552}, "sites": [["Hf", "1a", 0, 0, 0], ["Hf", "2d", "1/3", "2/3", 0.066], ["Hf", "2d", "1/3", "2/3", 0.4369], ["Mn", "1b", 0, 0, 0.5], ["Mn", "6i", 0.1727, 0.8273, 0.7412]], "relaxed_in": "r²SCAN", "starting_structure": "a guess, made by putting other elements into another crystal's structure, and relaxing or resizing it with learned potentials"}, "ground_state": {"method": "r²SCAN", "program": "dft", "energy_above_hull_meV_per_atom": 52, "magnetic_order": "antiferromagnetic"}, "notes_on_the_results": {"notes": ["In the calculated order, spins are opposed in 2/3 of the Mn2–Mn2 pairs at 2.51 Å and in 2/3 of the Mn1–Mn2 pairs at 2.59 Å. An element's sites are numbered as they come in the structure. The real crystal's pattern can be another.", "It isn't an altermagnet, since a translation takes one spin's atoms to the other's, which makes the two spins' bands the same at every k-point. None of the orders that were searched is one.", "The remaining notes are on the crystal's structure and ground state.", "In its magnetic order, a distortion strains the crystal by up to 1.8% and shifts atoms by up to 0.09 Å, which is averaged out in the structure that is given."]}}